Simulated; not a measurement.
{"film": "amorphous InGaZnO₄ of low density (5.24 g/cm³)", "defect": "one added F", "series": "Added F atoms in amorphous InGaZnO₄ of low density (5.24 g/cm³), from site to site", "method": "Plane-wave PAW DFT in our DFT code, at the one k-point (¼, ¼, ¼) and at the film's own fixed lattice. r²SCAN found the structures, with the middle of a smooth cutoff at 330 eV in the searches and then at 540 eV. HSE06, DD-PBE0 and HISS are single points at those structures, at 510 eV. DD-PBE0 has 1/ε∞ = 0.307 of exact exchange, by the film's calculated ε∞, and HISS is a double range-separated hybrid. An even number of electrons was relaxed without spin, and then tested for a lower magnetic state in r²SCAN, but not in the hybrids. \"HSE06, relaxed\" is no single point, but has each structure converged again in HSE06. At each charge DFT relaxed starting structures about the site. Where a first round of those gave a form of the wanted sort, with an even number of electrons, a learned potential proposed more. The lowest form of that sort was taken, which needn't be the lowest in the cell. Where hops were searched, it then settled, step by step, into any lower minimum that it reaches with its charge kept, either over less than 0.2 eV or, if that minimum is no hop away, by a way no higher than its lowest hop. The film wasn't annealed about it. Only the ion F⁻ was searched, between the film's atoms or in the place of an O that it pushes out. The first starts lay within about 3.5 Å of the chosen O, and were followed wherever they relaxed to. A hop moves the defect by over 1.5 Å, or changes which anions are bonded to each other. It keeps its charge all the way, and in r²SCAN has a barrier back of at least 0.15 eV. Ways on which the charge leaves for a band weren't aimed at, and don't count. A move of under 2.5 Å counts only if the ion both loses a metal and gains one. Changing places with an O was hardly searched. A hop may only cross the void that it's in, and leaving that can take several times as much, so the lowest doesn't show how mobile it is. A hop's barrier is r²SCAN's highest saddle over the start, with no zero-point energy or correction for images. Where it has several, those within 0.1 eV of that one were tested too, and some lower ones, as where its prefactor is large. Its rate adds the waiting time over any of them that lengthens the wait by a quarter or more in some method. An untested one may still be the slowest. A rate is along that one way, and counts no time in any minimum but the start. A hop's end may fall further. A single hop may be undone, so these aren't the activation energies of diffusion. Climbing-image nudged elastic bands (NEBs) ran towards the likeliest neighbouring minima. A saddle was sought at each hump, and any that converged was relaxed down both sides, until saddles, or NEBs with no hump, joined the two ends, or a few rounds had run. The lowest hops found are given, with each sort of end in turn. Rates are from harmonic transition-state theory with quantum modes and no thermal expansion, times Skodje and Truhlar's tunnelling factor for a parabolic barrier. A prefactor is one saddle's rate divided by exp(−barrier/kT), so it includes the zero-point energy, which the barrier leaves out. Every method's rate has r²SCAN's prefactor, in which any other mode within 15 cm⁻¹ of zero counts as 15. The modes are the whole cell's, at the lower cutoff. Structures and charges are r²SCAN's. A way that was still unjoined after a few rounds of NEBs was dropped, unless those put it under every joined hop, in which case more were run. In, Ga and Zn count as bonded to O, F or N within 2.65, 2.35 and 2.5 Å, and to Cl within 0.35 more. Two anions are bonded within 2.1 Å, or 2.3 with Cl. A metal's count of O leaves out an added O₂. Its bond to O is broken or made if it passes that length by 0.15 Å on both sides.", "film's_making": "The film is modelled by 8 cubic, periodic and stoichiometric cells of 168 atoms, with no surface and no hydrogen of their own. A learned potential cooled each from a melt, at 10 K/ps from 1,900 to 700 K, in a swollen box that it then released, which left it less dense, with wider voids. r²SCAN relaxed the cells to zero pressure, though a cube keeps a shear stress of about 1 GPa, and aged them: it put a vacancy (neutral, and +2) or a proton at each O, or a hydride beside each metal atom, relaxed, undid that and relaxed again, and kept any form that was over 0.04 eV lower with no O–O or metal–metal bond. A wider search can still find lower ones. A sputtered or ALD film isn't made so, and its structure may differ.", "known_errors": "At 14 sites of seven such defects in two compositions, r²SCAN's search was repeated with about twice the starts and paths. Two, of F and Cl in an O's place, found lower starts and hadn't ended. Of the others' 14 lowest barriers, eight stayed within 0.05 eV, and six fell, by 3 to 23%, so a lower hop is often missed. Converged again in cells four times as large, in r²SCAN at the lower cutoff, 13 barriers moved by 0.06 eV (root mean square; 4% of their mean), and one of them by about 20%. Another, which moves 26 atoms, didn't converge there. At the same structures, 94 r²SCAN barriers, none of them O₂'s, differed in VASP by 0.05 eV (root mean square; 4% of their mean), and the oxide ion's by 9%. Against the RPA at the same structures, 131 barriers of F, Cl, N₂ and the oxide ion differed by 8% in r²SCAN, 4% in HSE06, 5% in DD-PBE0 and 14% in HISS (root mean squares, over their mean of 1.3 eV). These defects' prefactors weren't tested, and nor was the harmonic approximation.", "lab_check": "We know of no measured barrier or rate that is surely this defect's, so these values are unchecked.", "cell": {"atoms": "In24 Ga24 Zn24 O96", "side_Å": 13.49, "film's_density_g/cm³": 5.24}, "site": "cell 6, site 159, an O that was chosen at random, apart from its cell's others", "charges": [{"charge": "−1", "start": {"it_is": "a fluoride ion", "its_anions": [{"atom": "F", "its_metals_(and_how_many_O_each_has)": "Ga at 1.96 Å (4 O), In at 2.38 Å (5 O), In at 2.54 Å (5 O)", "Bader_charge_e": -0.81}]}, "search": "21 relaxations at neighbouring places, 25 NEBs and 37 saddles, some of which may be the same", "hops": [{"hop": "F moves to another place", "its_move_Å": 2.42, "its_metals": {"kept": "Ga", "lost": "In2", "gained": "In"}, "saddles_on_the_way": 1, "film's_change": {"furthest_move": "F by 2.42 Å", "move_over_0.5_Å": "1 F and 1 O", "bonds_made": "1 Zn–O"}, "saddle": {"its_unstable_mode_moves_most": "F", "its_anions": [{"atom": "F", "its_metals_(and_how_many_O_each_has)": "Ga at 1.86 Å (4 O)", "Bader_charge_e": -0.8}], "atoms_within_3.5_Å_of_the_moving_F_xyz": "F 0.00 0.00 0.00; Ga -0.74 1.54 -0.75; O -1.62 1.62 1.05; O 1.54 -1.99 -0.76; O 0.78 1.85 -1.83; O -2.31 0.92 -1.48; In -2.92 0.00 0.38; Ga 0.13 -3.00 -0.24; O 0.18 -0.02 3.14; O -0.54 -2.77 1.46; O 3.11 0.58 0.77; In 2.08 0.33 2.50; In 2.75 1.34 -1.23", "imaginary_wavenumber_cm⁻¹": 111}, "end": {"it_is": "a fluoride ion", "its_anions": [{"atom": "F", "its_metals_(and_how_many_O_each_has)": "Ga at 2.03 Å (4 O), In at 2.28 Å (5 O)", "Bader_charge_e": -0.81}]}, "end_over_the_start_eV": {"r²SCAN": 0.09, "HSE06": 0.02, "DD-PBE0": -0.02, "HISS": -0.06, "HSE06, relaxed": 0.01}, "barrier_eV": {"r²SCAN": 0.41, "HSE06": 0.33, "DD-PBE0": 0.34, "HISS": 0.35, "HSE06, relaxed": 0.34}, "barrier's_range_across_methods": {"eV": 0.07, "percent_of_their_mean": 20}, "zero-point_change_eV": 0.01, "rates": {"100 °C": {"prefactor_THz": 0.79, "log10_of_the_rate_per_second": {"r²SCAN": 6.4, "HSE06": 7.4, "DD-PBE0": 7.3, "HISS": 7.2, "HSE06, relaxed": 7.3}, "range_in_decades": 1.0}, "250 °C": {"prefactor_THz": 0.82, "log10_of_the_rate_per_second": {"r²SCAN": 8.0, "HSE06": 8.7, "DD-PBE0": 8.6, "HISS": 8.6, "HSE06, relaxed": 8.6}, "range_in_decades": 0.7}, "400 °C": {"prefactor_THz": 0.84, "log10_of_the_rate_per_second": {"r²SCAN": 8.9, "HSE06": 9.4, "DD-PBE0": 9.4, "HISS": 9.3, "HSE06, relaxed": 9.3}, "range_in_decades": 0.5}}}, {"hop": "F moves to another place", "its_move_Å": 1.86, "its_metals": {"kept": "In", "lost": "InGa", "gained": "In"}, "saddles_on_the_way": 1, "film's_change": {"furthest_move": "F by 1.86 Å", "move_over_0.5_Å": "1 F, 3 O and 1 In", "bonds_broken": "3 In–O", "bonds_made": "1 In–O, 1 Ga–O and 1 Zn–O"}, "saddle": {"its_unstable_mode_moves_most": "O", "its_anions": [{"atom": "F", "its_metals_(and_how_many_O_each_has)": "In at 2.17 Å (5 O), In at 2.18 Å (4 O)", "Bader_charge_e": -0.8}], "moving_O's_metals": "Ga at 1.88 Å (4 O), In at 2.37 Å (5 O), In at 2.41 Å (6 O)", "atoms_within_3.5_Å_of_the_moving_O_xyz": "O 0.00 0.00 0.00; Ga 1.78 -0.58 0.20; In -1.81 -1.19 -0.97; Ga -0.22 0.02 2.40; In 0.84 1.44 -1.75; F -0.16 -1.13 -2.38; O 2.04 0.18 1.87; O -0.18 -1.86 2.25; O 2.62 0.06 -1.35; O 1.60 2.53 -0.06; O -2.73 0.63 -1.23; O -0.01 1.91 2.42; Ga 1.64 2.07 1.67; O 2.02 -2.39 0.13; O -1.06 -3.10 -0.70; In 0.82 -2.89 -1.52; O -2.15 0.03 2.62", "imaginary_wavenumber_cm⁻¹": 102}, "end": {"it_is": "a fluoride ion", "its_anions": [{"atom": "F", "its_metals_(and_how_many_O_each_has)": "In at 2.18 Å (5 O), In at 2.23 Å (4 O)", "Bader_charge_e": -0.8}]}, "end_over_the_start_eV": {"r²SCAN": 0.24, "HSE06": 0.15, "DD-PBE0": 0.1, "HISS": 0.04, "HSE06, relaxed": 0.16}, "barrier_eV": {"r²SCAN": 0.41, "HSE06": 0.36, "DD-PBE0": 0.32, "HISS": 0.29, "HSE06, relaxed": 0.37}, "barrier's_range_across_methods": {"eV": 0.12, "percent_of_their_mean": 34}, "zero-point_change_eV": 0.02, "rates": {"100 °C": {"prefactor_THz": 0.21, "log10_of_the_rate_per_second": {"r²SCAN": 5.7, "HSE06": 6.5, "DD-PBE0": 7.0, "HISS": 7.4, "HSE06, relaxed": 6.3}, "range_in_decades": 1.6}, "250 °C": {"prefactor_THz": 0.23, "log10_of_the_rate_per_second": {"r²SCAN": 7.4, "HSE06": 7.9, "DD-PBE0": 8.3, "HISS": 8.6, "HSE06, relaxed": 7.8}, "range_in_decades": 1.2}, "400 °C": {"prefactor_THz": 0.24, "log10_of_the_rate_per_second": {"r²SCAN": 8.3, "HSE06": 8.7, "DD-PBE0": 9.0, "HISS": 9.2, "HSE06, relaxed": 8.6}, "range_in_decades": 0.9}}}], "barriers_of_the_other_hops_that_were_found,_in_r²SCAN_at_the_lower_cutoff_eV": [0.99, 1.48, 1.85]}], "note_on_the_runs": "A run of rough relaxations has up to four, with the time of all and the steps of the longest.", "run_times": ["rough r²SCAN relaxations of a search, in our DFT code, 6 runs (169 atoms): 132 to 1,126 s each on 4 vCPUs (AMD EPYC, Intel Xeon).", "rough r²SCAN bands, with their saddles and descents, in our DFT code, 25 runs (169 atoms): 640 to 9,768 s each on 4 vCPUs (AMD EPYC, Intel Xeon).", "r²SCAN saddle search and single point, in our DFT code, 2 runs (169 atoms): 515 to 543 s each on 8 vCPUs (Intel Xeon).", "single points in HSE06, DD-PBE0, HISS, with the search for lower states, in our DFT code, 3 runs (169 atoms): 772 to 782 s each on 16 vCPUs (AMD EPYC).", "HSE06 saddle search and single point, in our DFT code, 2 runs (169 atoms): 42 to 58 s each on one H100.", "r²SCAN relaxation and single point, in our DFT code, 2 runs (169 atoms): 442 to 458 s each on 8 vCPUs (Intel Xeon).", "HSE06 relaxation and single point, in our DFT code, 2 runs (169 atoms): 27 to 46 s each on one H100.", "the whole cell's rough r²SCAN force constants, by finite differences, in our DFT code, 3 runs (169 atoms): 230 to 242 s each on one H100.", "single points in HSE06, DD-PBE0, HISS, with the search for lower states, in our DFT code (169 atoms): 43 s on one H100."]}